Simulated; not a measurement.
{"subject": "Segregation of C to the Σ5 (310)[001] symmetric tilt boundary of Au (fcc)", "series": ["Guests at the Σ5 (310)[001] symmetric tilt boundary of Au (fcc), in which the guest changes", "C at the grain boundaries of Au (fcc), in which the boundary changes", "C at the Σ5 (310)[001] symmetric tilt boundary of fcc metals, in which the host changes"], "method": "Plane-wave PAW r²SCAN, at a cutoff of 420 eV, with no spin–orbit coupling, zero-point energy or entropy. The periodic cell has 74 sites and one guest for every 0.54 nm² of the boundary, 7.7 Å from its images. Its size is fixed, and its second boundary, whose atoms are held, is 12.4 Å away. The learned potential PET-MAD proposed forms at the boundary from 110 starts, and from more in a second search. r²SCAN relaxed 12 of those forms, mostly the likeliest to be lowest. The perfect crystal, in a cell of 108 sites, was searched likewise. The starts had the guest both on sites and in holes, and an atom that it replaces goes to the perfect crystal. The boundary has more symmetry than the whole cell, so some of the forms that were relaxed may be near copies. Only the lowest of any that match is listed. A guest beside a vacancy wasn't tried, and a large one may lie lower there. Relaxations ran to 0.015 eV/Å, looser than the program's default, on 6 k-points with a Gaussian smearing of 0.25 eV. Each energy is a single point on 43 k-points, at a smearing of 0.15 eV, with a search for lower electronic states, extrapolated to no smearing. In those the program solves a few k-points and interpolates to the rest, which isn't its default, and the search's trials take a coarser mesh. The other cells' meshes are about as dense. The other methods are such single points on r²SCAN's lowest structures, scaled to their own volume of Au: PBEsol (390 eV, lengths × 0.9893) and RPBE (390 eV, lengths × 1.0183). Neighbours are an element's atoms up to 1.25 times as far as its nearest. A segregation energy is a form's energy less that of the guest's lowest form in the perfect crystal, so a negative one means that the boundary binds it. Whether the guest would dissolve or precipitate isn't tested.", "known_errors": "In our tests on 14 cases in metals, twice the area moved the lowest segregation energy by 0.04 eV on average (6% of the mean size, and at most 0.20 eV), and the change in the work of separation by 0.05 eV on average (5% of the mean size, and at most 0.39 eV). Harder searches on other potentials found a form over 0.05 eV lower, in the bulk or at the boundary, in none of 40 random cases, and on the faces in 1 of 40.", "lab_check": "This sort missed its lab check, of segregation energies in metals. Differences between guests' enthalpies in one metal were off by 0.43 eV, or 139% of their measured size. The median of three of our higher-energy boundaries stood for a polycrystal. Ours is the lowest site's energy at 0 K, while a measurement is made hot, and averages over many sites.", "clean_boundary": {"method": "r²SCAN", "crystal": "fcc", "sigma": 5, "disorientation_deg": 36.87, "energy_J_m2": 0.393, "excess_volume_A": 0.33, "work_of_separation_J_m2": 1.78, "roomiest_hole_radius_A": 2.22, "roomiest_hole_radius_in_the_bulk_A": 2.06, "repeat_in_coincidence_cells": 2, "found_by": "A search of 6,749 trials on interatomic potentials, ranked by the learned PET-MAD, varied the grains' slide, the boundary's number of atoms and its repeat, at the crystal's composition. r²SCAN relaxed the lowest candidates, and this is the lowest of those that ended soundly, or the simplest that ties with it. Another form lies within 3% of its energy."}, "in_the_perfect_crystal": [{"form": "interstitial", "r²SCAN": {"nearest_site_of_the_clean_cell_A": 1.78, "guest_to_neighbours_A": {"Au": [2.03, 2.03, 2.03, 2.03]}, "guest_Voronoi_volume_A3": 12.5, "largest_move_of_the_host_A": 0.25, "guest_Bader_charge_e": -0.35}}, {"form": "interstitial", "r²SCAN": {"nearest_site_of_the_clean_cell_A": 2.06, "guest_to_neighbours_A": {"Au": [2.18, 2.18, 2.18, 2.18, 2.18, 2.18]}, "guest_Voronoi_volume_A3": 10.3, "largest_move_of_the_host_A": 0.12, "guest_Bader_charge_e": -0.49, "above_the_lowest_eV": 0.18}}], "at_the_boundary": [{"form": "interstitial, 0.4 Å from the plane", "r²SCAN": {"nearest_site_of_the_clean_cell_A": 1.7, "guest_to_neighbours_A": {"Au": [2.03, 2.05, 2.06, 2.06]}, "guest_Voronoi_volume_A3": 13.3, "largest_move_of_the_host_A": 0.47, "guest_Bader_charge_e": -0.34, "segregation_energy_eV": -0.88}}, {"form": "off its site, 2.7 Å from the plane, with one Au site left empty 2.7 Å away", "r²SCAN": {"site_without_the_guest": {"neighbours": "10 Au at a mean 2.88 Å", "Voronoi_volume_A3": 18.1}, "guest_off_that_site_A": 2.68, "guest_to_neighbours_A": {"Au": [2.04, 2.06, 2.09, 2.1]}, "guest_Voronoi_volume_A3": 13.3, "largest_move_of_the_host_A": 1.7, "guest_Bader_charge_e": -0.36, "segregation_energy_eV": -0.77}}, {"form": "off its site, 0.8 Å from the plane, with one Au site left empty 3.7 Å away", "r²SCAN": {"site_without_the_guest": {"neighbours": "10 Au at a mean 2.85 Å", "Voronoi_volume_A3": 17.9}, "guest_off_that_site_A": 3.67, "guest_to_neighbours_A": {"Au": [2.04, 2.07, 2.08, 2.09]}, "guest_Voronoi_volume_A3": 13.7, "largest_move_of_the_host_A": 1.08, "guest_Bader_charge_e": -0.35, "segregation_energy_eV": -0.69}}, {"form": "interstitial, 0.8 Å from the plane", "r²SCAN": {"nearest_site_of_the_clean_cell_A": 1.91, "guest_to_neighbours_A": {"Au": [2.11, 2.13, 2.13, 2.15, 2.17]}, "guest_Voronoi_volume_A3": 12.2, "largest_move_of_the_host_A": 0.74, "guest_Bader_charge_e": -0.42, "segregation_energy_eV": -0.64}}, {"form": "off its site, 0.4 Å from the plane, with one Au site left empty 3.1 Å away", "r²SCAN": {"site_without_the_guest": {"neighbours": "10 Au at a mean 2.88 Å", "Voronoi_volume_A3": 18.1}, "guest_off_that_site_A": 3.06, "guest_to_neighbours_A": {"Au": [2.01, 2.01, 2.07, 2.07]}, "guest_Voronoi_volume_A3": 13.2, "largest_move_of_the_host_A": 0.58, "guest_Bader_charge_e": -0.34, "segregation_energy_eV": -0.61}}, {"form": "interstitial, 0.3 Å from the plane", "r²SCAN": {"nearest_site_of_the_clean_cell_A": 2.0, "guest_to_neighbours_A": {"Au": [2.07, 2.08, 2.09, 2.09]}, "guest_Voronoi_volume_A3": 12.9, "largest_move_of_the_host_A": 0.86, "guest_Bader_charge_e": -0.38, "segregation_energy_eV": -0.54}}, {"form": "off its site, 0.9 Å from the plane, with one Au site (the roomiest) left empty 2.5 Å away", "r²SCAN": {"site_without_the_guest": {"neighbours": "10 Au at a mean 2.99 Å", "Voronoi_volume_A3": 20.1}, "guest_off_that_site_A": 2.51, "guest_to_neighbours_A": {"Au": [2.04, 2.04, 2.04, 2.05]}, "guest_Voronoi_volume_A3": 13.5, "largest_move_of_the_host_A": 1.2, "guest_Bader_charge_e": -0.35, "segregation_energy_eV": -0.52}}], "lowest_form": {"segregation_energy_eV": {"r²SCAN": -0.88, "PBEsol": -1.01, "RPBE": -0.76}, "agreement": "The methods agree on the sign. In r²SCAN, PBEsol and RPBE the boundary binds the guest. They span 0.25 eV, or 25% of the largest."}, "cohesion": {"method": "The cell is parted at the weakest cut that was found for the clean boundary (others may be as weak) by 13 Å of vacuum, with a dipole correction, and relaxed. The change in the work of separation is the guest's energy on the faces less that in its lowest form at the boundary (Rice and Wang's measure), so a positive one strengthens it and a negative one embrittles it. This is ideal brittle parting, with no plasticity, and it matters only as far as the guest gathers there. r²SCAN relaxed 10 of the potential's forms on the faces.", "lab_check": "This sort passed its lab check, of the sign of a guest's effect on cohesion in metals. Most of those measurements are loose, and the size of the change is unchecked.", "doubts": ["Some of these results are doubtful; see the notes after them."], "with_the_guest_in_its_lowest_form_on_or_just_under_either_face": {"form": "0.8 Å beneath the outermost plane of a face, though open to the vacuum, with one Au site left empty 1.8 Å away", "r²SCAN": {"site_without_the_guest": {"neighbours": "11 Au at a mean 2.89 Å", "Voronoi_volume_A3": 17.8}, "guest_off_that_site_A": 1.79, "guest_to_neighbours_A": {"Au": [2.12, 2.15, 2.15, 2.15, 2.16]}, "largest_move_of_the_host_A": 1.09, "guest_Bader_charge_e": -0.43, "change_in_work_function_eV": 0.12, "segregation_energy_eV": -1.34}, "change_in_work_of_separation_eV_per_guest": {"r²SCAN": -0.46, "PBEsol": -0.51, "RPBE": -0.31}, "at_this_coverage": {"r²SCAN": {"J_m2": -0.14, "percent_of_the_clean_work": -7.7}}, "agreement": "The methods agree on the sign. In r²SCAN, PBEsol and RPBE it lowers the work of separation of the boundary. They span 0.20 eV, or 39% of the largest."}, "with_the_guest_left_where_that_cut_finds_it": "That cut misses the guest, which stays 2.0 Å under a face.", "notes_on_the_results": {"doubts": ["A form that counts on the faces moves three or more of the host's atoms by over 0.6 Å in this narrow cell, so its energy may depend on the coverage. "]}}, "structure": {"about": "The lowest form at the boundary, relaxed in r²SCAN, in Å, from the guest outwards. The boundary is normal to z.", "cell": [[4.124, 6.521, 0.0], [-4.124, 6.521, 0.0], [0.0, 0.0, 24.782]], "atoms": "C 0.00 0.00 0.00; Au 1.10 1.08 1.32; Au -1.10 0.73 -1.56; Au -1.11 -1.24 1.22; Au 1.23 -1.26 -1.07; Au -0.42 3.14 -0.30; Au -3.12 -1.01 -0.76; Au 3.00 -1.11 1.13; Au -1.05 -2.05 -2.80; Au 3.17 0.69 -1.67; Au 1.02 -3.47 0.54; Au 1.05 2.44 -2.55; Au -3.16 0.64 1.80; Au -1.06 2.62 2.40; Au 1.01 -1.91 3.03; Au 1.02 -0.15 -3.65; Au -1.02 0.04 3.71; Au -1.62 -3.50 -0.33; Au 1.04 -3.92 -2.25; Au -3.05 -0.10 -3.55; Au -1.07 -3.87 2.44; Au 3.01 0.05 3.70; Au -1.09 1.87 -4.26; Au 1.00 1.99 4.28; Au -0.94 4.47 -2.87; Au 0.97 4.57 3.00; Au 1.03 -2.68 -4.88; Au -1.04 -0.75 -5.52; Au -1.06 -2.56 5.00; Au 1.00 -0.62 5.63; Au 1.04 3.87 -4.95; Au 1.02 1.22 -6.17; Au 3.11 -0.74 -5.52; Au 1.01 -4.54 4.37; Au -0.97 -4.65 -4.30; Au -1.05 3.95 4.97; Au -3.12 -0.62 5.64; Au -1.04 1.36 6.28; Au -3.09 1.20 -6.19; Au 3.06 1.33 6.28; Au -1.04 3.21 -6.85; Au -1.02 -3.33 -6.84; Au 1.04 -1.37 -7.49; Au 1.02 -3.23 6.94; Au 1.00 3.30 6.94; Au -1.05 -1.28 7.61; Au -1.03 0.58 -8.11; Au 3.06 -1.33 7.53; Au -3.12 -1.37 -7.53; Au 0.95 0.67 8.20; Au 3.08 0.59 -8.13; Au -3.05 0.67 8.21; Au 1.05 2.53 -8.73; Au -1.05 2.62 8.95; Au 1.00 -3.98 -8.73; Au -1.06 -3.85 8.80; Au -1.04 -2.05 -9.40; Au 1.05 -1.97 9.60; Au 1.11 0.02 -10.04; Au -1.04 -0.01 10.27; Au 3.08 0.09 9.91; Au -3.21 0.02 -10.04; Au -1.05 4.54 -9.57; Au 0.98 4.56 9.61; Au -1.04 1.95 -10.65; Au 1.04 1.86 10.89; Au 0.86 -2.94 -11.31; Au -1.04 -2.75 11.37; Au -1.05 -0.54 -11.76; Au 1.00 -4.66 10.89; Au 1.18 3.58 -11.30; Au 3.07 1.50 -11.53; Au 1.56 -0.62 12.06; Au -1.04 3.50 11.68; Au -3.67 -0.62 12.07"}, "run_times": ["relaxations with the learned potential PET-MAD, which propose the guest's sites, 4 runs (74 to 108 atoms): 91 to 463 s each on 16 vCPUs (AMD EPYC, Intel Xeon).", "r²SCAN relaxation, 55 runs (73 to 109 atoms): 86 to 1,093 s each on 8 vCPUs (AMD EPYC, AMD EPYC 9755, Intel Xeon, Intel Xeon 6975P-C).", "r²SCAN single point, with a search for lower electronic states, in the DFT code (108 atoms): 35 s on one H200.", "r²SCAN single point, with a search for lower electronic states, in the DFT code, 2 runs (109 atoms): 422 to 441 s each on 16 vCPUs (AMD EPYC, Intel Xeon).", "PBEsol stresses of the perfect crystal, for its lattice, in the DFT code (1 atoms): 5 s on 16 vCPUs (AMD EPYC).", "PBEsol single point, with a search for lower electronic states, in the DFT code, 2 runs (108 to 109 atoms): 143 to 198 s each on 16 vCPUs (Intel Xeon).", "RPBE stresses of the perfect crystal, for its lattice, in the DFT code (1 atoms): 8 s on 16 vCPUs (AMD EPYC).", "RPBE single point, with a search for lower electronic states, in the DFT code, 2 runs (108 to 109 atoms): 96 to 108 s each on 16 vCPUs (AMD EPYC).", "r²SCAN single point, with a search for lower electronic states, in the DFT code, 12 runs (74 to 75 atoms): 434 to 1,568 s each on 8 vCPUs (AMD EPYC, AMD EPYC 9755, Intel Xeon).", "PBEsol single point, with a search for lower electronic states, in the DFT code, 5 runs (74 to 75 atoms): 264 to 1,058 s each on 8 vCPUs (AMD EPYC, AMD EPYC 9755, Intel Xeon, Intel Xeon 6975P-C).", "RPBE single point, with a search for lower electronic states, in the DFT code, 5 runs (74 to 75 atoms): 281 to 710 s each on 8 vCPUs (AMD EPYC, AMD EPYC 9755, Intel Xeon)."]}